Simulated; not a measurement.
{"subject": "Segregation of Pd to the Σ5 (210)[001] symmetric tilt boundary of Rh (fcc)", "series": ["Guests at the Σ5 (210)[001] symmetric tilt boundary of Rh (fcc), in which the guest changes", "Pd at the grain boundaries of Rh (fcc), in which the boundary changes", "Pd at the Σ5 (210)[001] symmetric tilt boundary of fcc metals, in which the host changes"], "method": "Plane-wave PAW r²SCAN, at a cutoff of 450 eV, with no spin–orbit coupling, zero-point energy or entropy. The periodic cell has 150 sites and one guest for every 0.81 nm² of the boundary, 8.5 Å from its images. Its size is fixed, and its second boundary, whose atoms are held, is 13.1 Å away. The learned potential PET-MAD proposed forms at the boundary from 24 starts. r²SCAN relaxed 7 of those forms, mostly the likeliest to be lowest. The perfect crystal, in a cell of 108 sites, was searched likewise. The starts had the guest both on sites and in holes, and an atom that it replaces goes to the perfect crystal. A guest beside a vacancy wasn't tried, and a large one may lie lower there. Relaxations ran to 0.015 eV/Å, looser than the program's default, on 5 k-points with a Gaussian smearing of 0.25 eV. Each energy is a single point on 25 k-points, at a smearing of 0.15 eV, with a search for lower electronic states, extrapolated to no smearing. In those the program solves a few k-points and interpolates to the rest, which isn't its default, and the search's trials take a coarser mesh. The other cells' meshes are about as dense. The other methods are such single points on r²SCAN's lowest structures, scaled to their own volume of Rh: PBEsol (360 eV, lengths × 0.9943) and RPBE (360 eV, lengths × 1.0142). Neighbours are an element's atoms up to 1.25 times as far as its nearest. A segregation energy is a form's energy less that of the guest's lowest form in the perfect crystal, so a negative one means that the boundary binds it. Whether the guest would dissolve or precipitate isn't tested.", "known_errors": "In our tests on 14 cases in metals, twice the area moved the lowest segregation energy by 0.04 eV on average (6% of the mean size, and at most 0.20 eV), and the change in the work of separation by 0.05 eV on average (5% of the mean size, and at most 0.39 eV). Harder searches on other potentials found a form over 0.05 eV lower, in the bulk or at the boundary, in none of 40 random cases, and on the faces in 1 of 40.", "lab_check": "This sort missed its lab check, of segregation energies in metals. Differences between guests' enthalpies in one metal were off by 0.43 eV, or 139% of their measured size. The median of three of our higher-energy boundaries stood for a polycrystal. Ours is the lowest site's energy at 0 K, while a measurement is made hot, and averages over many sites.", "clean_boundary": {"method": "r²SCAN", "crystal": "fcc", "sigma": 5, "disorientation_deg": 36.87, "energy_J_m2": 1.457, "excess_volume_A": 0.38, "work_of_separation_J_m2": 4.15, "roomiest_hole_radius_A": 2.2, "roomiest_hole_radius_in_the_bulk_A": 1.9, "repeat_in_coincidence_cells": 1, "found_by": "A search of 1,798 trials on interatomic potentials, ranked by the learned PET-MAD, varied the grains' slide, the boundary's number of atoms and its repeat, at the crystal's composition. r²SCAN relaxed the lowest candidates, and this is the lowest of those that ended soundly, or the simplest that ties with it."}, "in_the_perfect_crystal": [{"form": "in place of Rh", "r²SCAN": {"site_without_the_guest": {"neighbours": "12 Rh at a mean 2.69 Å", "Voronoi_volume_A3": 13.7}, "guest_to_neighbours_A": {"Rh": [2.71, 2.71, 2.71, 2.71, 2.71, 2.71, 2.71, 2.71, 2.71, 2.71, 2.71, 2.71]}, "guest_Voronoi_volume_A3": 14.0, "largest_move_of_the_host_A": 0.02, "guest_Bader_charge_e": -0.09}}], "at_the_boundary": [{"form": "in place of Rh, on the plane (the roomiest site)", "such_places_per_nm2": 6.19, "r²SCAN": {"site_without_the_guest": {"neighbours": "12 Rh at a mean 2.81 Å", "Voronoi_volume_A3": 16.2}, "guest_to_neighbours_A": {"Rh": [2.79, 2.79, 2.8, 2.8, 2.8, 2.8, 2.82, 2.83, 2.83, 2.86, 2.87, 2.89]}, "guest_Voronoi_volume_A3": 16.5, "largest_move_of_the_host_A": 0.03, "guest_Bader_charge_e": -0.1, "segregation_energy_eV": -0.42}}, {"form": "in place of Rh, 1.8 Å from the plane", "such_places_per_nm2": 6.19, "r²SCAN": {"site_without_the_guest": {"neighbours": "11 Rh at a mean 2.71 Å", "Voronoi_volume_A3": 15.0}, "guest_to_neighbours_A": {"Rh": [2.64, 2.67, 2.67, 2.74, 2.75, 2.75, 2.79, 2.79, 2.79, 2.79, 2.82]}, "guest_Voronoi_volume_A3": 15.7, "largest_move_of_the_host_A": 0.07, "guest_Bader_charge_e": -0.08, "segregation_energy_eV": -0.19}}, {"form": "in place of Rh, 1.9 Å from the plane", "such_places_per_nm2": 6.19, "r²SCAN": {"site_without_the_guest": {"neighbours": "11 Rh at a mean 2.70 Å", "Voronoi_volume_A3": 15.0}, "guest_to_neighbours_A": {"Rh": [2.65, 2.67, 2.67, 2.73, 2.74, 2.75, 2.78, 2.78, 2.79, 2.79, 2.82]}, "guest_Voronoi_volume_A3": 15.6, "largest_move_of_the_host_A": 0.06, "guest_Bader_charge_e": -0.08, "segregation_energy_eV": -0.18}}, {"form": "in place of Rh, 3.7 Å from the plane", "such_places_per_nm2": 6.19, "r²SCAN": {"site_without_the_guest": {"neighbours": "12 Rh at a mean 2.69 Å", "Voronoi_volume_A3": 13.7}, "guest_to_neighbours_A": {"Rh": [2.61, 2.68, 2.68, 2.69, 2.69, 2.7, 2.7, 2.71, 2.74, 2.74, 2.77, 2.77]}, "guest_Voronoi_volume_A3": 14.0, "largest_move_of_the_host_A": 0.03, "guest_Bader_charge_e": -0.09, "segregation_energy_eV": -0.06}}, {"form": "in place of Rh, 3.6 Å from the plane", "such_places_per_nm2": 6.19, "r²SCAN": {"site_without_the_guest": {"neighbours": "12 Rh at a mean 2.68 Å", "Voronoi_volume_A3": 13.7}, "guest_to_neighbours_A": {"Rh": [2.61, 2.68, 2.68, 2.69, 2.69, 2.7, 2.7, 2.71, 2.74, 2.74, 2.77, 2.77]}, "guest_Voronoi_volume_A3": 14.0, "largest_move_of_the_host_A": 0.04, "guest_Bader_charge_e": -0.09, "segregation_energy_eV": -0.04}}, {"form": "in place of Rh, 2.8 Å from the plane", "such_places_per_nm2": 6.19, "r²SCAN": {"site_without_the_guest": {"neighbours": "12 Rh at a mean 2.69 Å", "Voronoi_volume_A3": 13.8}, "guest_to_neighbours_A": {"Rh": [2.62, 2.62, 2.69, 2.69, 2.69, 2.72, 2.72, 2.73, 2.73, 2.74, 2.74, 2.91]}, "guest_Voronoi_volume_A3": 14.2, "largest_move_of_the_host_A": 0.04, "guest_Bader_charge_e": -0.08, "segregation_energy_eV": -0.02}}, {"form": "in place of Rh, 2.7 Å from the plane (the tightest site)", "such_places_per_nm2": 6.19, "r²SCAN": {"site_without_the_guest": {"neighbours": "12 Rh at a mean 2.69 Å", "Voronoi_volume_A3": 13.7}, "guest_to_neighbours_A": {"Rh": [2.61, 2.61, 2.69, 2.69, 2.69, 2.72, 2.72, 2.72, 2.74, 2.74, 2.74, 2.89]}, "guest_Voronoi_volume_A3": 14.1, "largest_move_of_the_host_A": 0.04, "guest_Bader_charge_e": -0.08, "segregation_energy_eV": 0.0}}], "lowest_form": {"segregation_energy_eV": {"r²SCAN": -0.42, "PBEsol": -0.4, "RPBE": -0.4}, "agreement": "The methods agree on the sign. In r²SCAN, PBEsol and RPBE the boundary binds the guest. They span 0.02 eV, or 5% of the largest."}, "cohesion": {"method": "The cell is parted at the weakest cut that was found for the clean boundary (others may be as weak) by 13 Å of vacuum, with a dipole correction, and relaxed. The change in the work of separation is the guest's energy on the faces less that in its lowest form at the boundary (Rice and Wang's measure), so a positive one strengthens it and a negative one embrittles it. This is ideal brittle parting, with no plasticity, and it matters only as far as the guest gathers there. r²SCAN relaxed 3 of the potential's forms on the faces.", "lab_check": "This sort passed its lab check, of the sign of a guest's effect on cohesion in metals. Most of those measurements are loose, and the size of the change is unchecked.", "doubts": ["Some of these results are doubtful; see the notes after them."], "with_the_guest_in_its_lowest_form_on_or_just_under_either_face": {"form": "in place of Rh, in the outermost plane of a face", "r²SCAN": {"site_without_the_guest": {"neighbours": "6 Rh at a mean 2.62 Å"}, "guest_to_neighbours_A": {"Rh": [2.66, 2.66, 2.68, 2.71, 2.71, 2.76]}, "largest_move_of_the_host_A": 0.04, "guest_Bader_charge_e": -0.09, "change_in_work_function_eV": 0.02, "segregation_energy_eV": -0.8}, "change_in_work_of_separation_eV_per_guest": {"r²SCAN": -0.38, "PBEsol": -0.42, "RPBE": -0.4}, "at_this_coverage": {"r²SCAN": {"J_m2": -0.08, "percent_of_the_clean_work": -1.8}}, "agreement": "The methods agree on the sign. In r²SCAN, PBEsol and RPBE it lowers the work of separation of the boundary. They span 0.04 eV, or 10% of the largest."}, "with_the_guest_left_where_that_cut_finds_it": "the same form", "notes_on_the_results": {"doubts": ["In r²SCAN, on the faces, the cell without the guest is magnetic, which may be an artefact."]}}, "structure": {"about": "The lowest form at the boundary, relaxed in r²SCAN, in Å, from the guest outwards. The boundary is normal to z.", "cell": [[9.502, -4.249, 0.0], [0.0, 8.498, 0.0], [0.0, 0.0, 26.248]], "atoms": "Pd 0.00 0.00 0.00; Rh 1.91 -0.83 -1.86; Rh -1.92 -0.83 -1.86; Rh 1.91 1.67 1.19; Rh 1.91 -0.87 1.86; Rh -1.91 -0.87 1.86; Rh -1.92 1.67 1.19; Rh 0.00 -2.56 -1.19; Rh 1.91 1.72 -1.18; Rh -1.92 1.72 -1.18; Rh 0.00 -2.60 1.19; Rh 0.00 0.85 2.75; Rh 0.00 0.89 -2.74; Rh -3.80 -0.01 0.01; Rh 3.80 -0.01 0.01; Rh 0.00 3.38 1.83; Rh 0.00 3.42 -1.83; Rh 0.00 -1.64 -3.62; Rh 0.00 -1.69 3.62; Rh -1.90 4.25 0.00; Rh 1.91 -4.25 0.00; Rh 3.80 -2.54 -1.18; Rh -3.80 -2.54 -1.18; Rh 1.90 -3.37 -2.74; Rh -1.90 -3.37 -2.74; Rh 3.80 -2.59 1.19; Rh 3.80 0.84 2.74; Rh -3.81 0.84 2.74; Rh 1.90 -3.41 2.73; Rh 3.80 0.88 -2.74; Rh -3.81 0.88 -2.74; Rh 1.90 0.00 4.42; Rh -1.90 0.00 4.42; Rh 1.90 0.04 -4.42; Rh -1.90 0.04 -4.42; Rh 1.90 2.56 3.62; Rh -1.90 2.56 3.62; Rh 1.90 2.61 -3.63; Rh -1.90 2.61 -3.63; Rh -3.80 3.39 1.83; Rh -3.80 3.43 -1.83; Rh 3.80 -1.64 -3.62; Rh -3.80 -1.64 -3.62; Rh 3.80 -1.69 3.62; Rh -3.80 -1.69 3.62; Rh 0.00 1.70 5.29; Rh 0.00 1.75 -5.29; Rh -1.90 5.08 2.73; Rh 0.00 -4.21 -4.42; Rh 0.00 4.24 4.42; Rh 1.90 -2.50 -5.29; Rh -1.90 -2.50 -5.29; Rh 1.90 -2.55 5.29; Rh -1.90 -2.55 5.29; Rh 0.00 -0.81 -6.17; Rh 0.00 -0.86 6.17; Rh 3.80 -5.07 -1.83; Rh 3.80 -5.11 1.83; Rh 3.80 1.70 5.29; Rh -3.80 1.70 5.29; Rh 3.80 1.75 -5.29; Rh -3.80 1.75 -5.29; Rh -3.80 5.91 1.19; Rh 3.80 -4.21 -4.42; Rh -3.80 4.24 4.42; Rh 3.80 -4.26 4.42; Rh -3.80 4.29 -4.42; Rh 1.90 0.83 6.96; Rh -1.90 0.83 6.96; Rh 1.90 0.88 -6.96; Rh -1.90 0.88 -6.96; Rh 3.80 -0.81 -6.17; Rh 1.90 3.39 6.17; Rh -1.90 3.39 6.17; Rh -3.80 -0.81 -6.17; Rh 3.80 -0.86 6.17; Rh -3.80 -0.86 6.17; Rh -1.90 3.44 -6.17; Rh 0.00 -3.37 -6.96; Rh 0.00 -3.42 6.95; Rh 1.90 -5.05 -6.17; Rh 0.00 2.53 7.84; Rh 1.90 -1.67 -7.84; Rh -1.90 -1.67 -7.84; Rh 1.90 -1.72 7.84; Rh -1.90 -1.72 7.84; Rh 0.00 2.58 -7.84; Rh 3.80 -3.37 -6.96; Rh 3.80 -3.42 6.96; Rh 0.00 0.03 -8.71; Rh 0.00 -0.02 8.71; Rh 3.80 2.53 7.84; Rh -3.80 2.53 7.84; Rh -3.80 2.58 -7.84; Rh -3.80 5.08 6.96; Rh -3.80 5.13 -6.96; Rh 3.80 0.03 -8.71; Rh 3.80 -0.02 8.71; Rh -3.80 0.03 -8.71; Rh -3.80 -0.02 8.71; Rh 1.90 1.66 9.50; Rh -1.90 1.66 9.50; Rh 0.00 -2.53 -9.51; Rh 1.90 1.72 -9.51; Rh -1.90 1.72 -9.51; Rh 0.00 -2.59 9.50; Rh 1.90 -4.22 -8.71; Rh -1.90 4.23 8.71; Rh 1.90 -4.27 8.71; Rh -1.90 4.28 -8.71; Rh 3.80 -5.92 -7.84; Rh 3.80 -2.53 -9.51; Rh -3.80 -2.53 -9.51; Rh 3.80 -2.59 9.50; Rh 1.90 -0.81 -10.39; Rh -1.90 -0.81 -10.39; Rh 1.90 -0.86 10.39; Rh -1.90 -0.86 10.39; Rh 0.00 3.39 10.39; Rh 0.00 3.44 -10.39; Rh 0.00 0.84 11.29; Rh 0.00 0.89 -11.30; Rh -3.80 3.39 10.39; Rh -3.80 3.44 -10.39; Rh -3.80 5.91 9.50; Rh 1.90 -3.36 -11.30; Rh -1.90 -3.36 -11.30; Rh 3.80 0.84 11.29; Rh -3.80 0.84 11.29; Rh 1.90 -3.41 11.29; Rh 3.80 0.89 -11.30; Rh -3.80 0.89 -11.30; Rh 0.00 -1.63 -11.94; Rh 0.00 -1.70 11.94; Rh 3.80 -5.06 -10.39; Rh 3.80 -5.11 10.39; Rh 1.90 2.55 11.94; Rh -1.90 2.55 11.94; Rh 1.90 2.62 -11.94; Rh -1.90 2.62 -11.94; Rh -1.90 5.09 11.29; Rh 3.80 -1.63 -11.94; Rh -3.80 -1.63 -11.94; Rh 3.80 -1.70 11.94; Rh -3.80 -1.70 11.94; Rh 1.90 0.03 -13.12; Rh -1.90 0.03 -13.12; Rh 0.00 -4.22 -13.12; Rh 3.80 -4.22 -13.12; Rh -3.80 4.28 -13.12"}, "run_times": ["relaxations with the learned potential PET-MAD, which propose the guest's sites, 3 runs (108 to 150 atoms): 90 to 128 s each on 16 vCPUs (AMD EPYC, Intel Xeon).", "r²SCAN relaxation, 3 runs (108 to 109 atoms): 100 to 582 s each on 8 vCPUs (AMD EPYC, Intel Xeon).", "r²SCAN single point, with a search for lower electronic states, in the DFT code, 2 runs (108 to 150 atoms): 33 to 62 s each on one H200.", "r²SCAN single point, with a search for lower electronic states, in the DFT code, 8 runs (108 to 150 atoms): 297 to 1,812 s each on 16 vCPUs (AMD EPYC, Intel Xeon 6975P-C).", "PBEsol stresses of the perfect crystal, for its lattice, in the DFT code (1 atoms): 6 s on 16 vCPUs (AMD EPYC).", "PBEsol single point, with a search for lower electronic states, in the DFT code, 2 runs (108 atoms): 144 to 409 s each on 8 vCPUs (AMD EPYC, Intel Xeon).", "RPBE stresses of the perfect crystal, for its lattice, in the DFT code (1 atoms): 5 s on 16 vCPUs (AMD EPYC).", "RPBE single point, with a search for lower electronic states, in the DFT code, 2 runs (108 atoms): 247 to 490 s each on 8 vCPUs (AMD EPYC, AMD EPYC 9755).", "r²SCAN relaxation, 2 runs (150 atoms): 11 to 33 s each on one H200.", "r²SCAN relaxation, 11 runs (150 to 151 atoms): 139 to 3,265 s each on 16 vCPUs (AMD EPYC, Intel Xeon, Intel Xeon 6975P-C, Intel Xeon Platinum 8488C).", "PBEsol single point, with a search for lower electronic states, in the DFT code, 2 runs (150 atoms): 552 to 1,067 s each on 16 vCPUs (AMD EPYC, Intel Xeon).", "RPBE single point, with a search for lower electronic states, in the DFT code, 2 runs (150 atoms): 758 to 801 s each on 16 vCPUs (AMD EPYC, Intel Xeon 6975P-C).", "r²SCAN relaxation, 2 runs (150 atoms): 34 to 45 s each on one H100.", "r²SCAN single point, with a search for lower electronic states, in the DFT code, 3 runs (150 atoms): 241 to 355 s each on one H100.", "PBEsol single point, with a search for lower electronic states, in the DFT code (150 atoms): 39 s on one H100.", "PBEsol single point, with a search for lower electronic states, in the DFT code (150 atoms): 38 s on one H200.", "RPBE single point, with a search for lower electronic states, in the DFT code (150 atoms): 40 s on one H100.", "RPBE single point, with a search for lower electronic states, in the DFT code (150 atoms): 35 s on one H200."]}